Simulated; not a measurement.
{"material": "R-3m CaCN₂(11-20) on P-3m1 La₂O₂S(01-11)", "family": "junctions of semiconductors and insulators", "design": {"substrate": "La2O2S", "film": "CaCN2", "fit": 1}, "method": "One abrupt interface between two stoichiometric slabs in vacuum, at 0 K, with the film strained to the substrate. Each crystal was relaxed beforehand in r²SCAN+rVV10 in VASP. The learned potential PET-MAD ranked its faces and endings, and with D3 chose the arrangement, and but for a ferromagnet set the film's thinning and inner displacements and each slab's far face, which DFT holds as they are. r²SCAN+rVV10 in our DFT code (PAW, 480 eV, dipole correction) relaxed up to 6 Å on each side of the interface, and the same atoms of each slab alone, for up to three pairs of endings. The values are those of the pair with the highest work of separation less what its two cuts cost in the potential. Band edges are those of the unstrained bulk crystals in HSE06, plus any spin–orbit shift from r²SCAN in VASP, lined up by the atoms' potentials in each slab's middle, and followed to the interface along any field there.", "check_against_measurements": {"summary": "The valence offsets were compared with published measurements on 103 pairs, whatever face was measured, and the conduction offsets on 40, many of them derived from measured gaps. They were 0.91 and 0.93 eV off (root mean square). Half of the valence offsets were within 0.38 eV, but 19 missed by over 1 eV, and the worst by 3.9 eV. Sorted afterwards, those with a face that is said to be made neutral by a partly filled plane, or with a warning of a field, did no better than predicting no change, and those with a gap of over 6 eV were about 1.2 eV off. The work and the dipole are unchecked. About a fifth of the library was added after this comparison: most of its magnets, ordered alloys and semimetals, every crystal of over 24 atoms, and those with Pr, Nd or a noble gas.", "properties": {"valence offset": {"bar": "missed, with a mean error in a change of 0.92 eV, against a bar of 0.35 and 1.76 for predicting no change", "least_change_taken_as_resolved": "0.95 eV"}, "conduction offset": {"bar": "missed, with a mean error in a change of 0.70 eV, against a bar of 0.35 and 1.42 for predicting no change", "least_change_taken_as_resolved": "0.95 eV"}}}, "known_limit": "Our DFT code often warns that a k-mesh, which is shifted off Γ, lacks the crystal's symmetry. For 107 bulk crystals with that warning, the HSE06 gaps were within 0.1 eV of VASP's. Its effect on the slabs is untested.", "warnings": ["Nothing tests whether the two crystals would react, or whether this interface could be grown. Other faces, endings or oxygen contents can give very different values."], "substrate": {"formula": "La2O2S", "space_group": "P-3m1", "lattice_lengths_A": [4.042, 4.042, 6.931], "face": "(01-11)", "cells_in_the_ending": 1, "outer_planes_before_relaxing": "O, LaS at 0.8 Å, La at 1.1 Å, O at 1.8 Å", "hse06_gap_eV": 4.08, "spin_orbit_coupling_included": true, "bare_ionisation_energy_eV": 5.66, "bare_electron_affinity_eV": 1.58}, "film": {"formula": "CaCN2", "space_group": "R-3m", "lattice_lengths_A": [3.667, 3.667, 14.834], "face": "(11-20)", "cells_in_the_ending": 1, "outer_planes_before_relaxing": "CaCN₂, CaCN₂ at 1.8 Å", "hse06_gap_eV": 4.85, "spin_orbit_coupling_included": false, "bare_ionisation_energy_eV": 5.22, "bare_electron_affinity_eV": 0.36}, "fit": "3 cells of CaCN₂(11-20) on 3 of La₂O₂S(01-11), with [1-102] along [10-1-1], in 94.2 Å² and 210 atoms; the film is strained by +4.2% and −4.0% in the plane and +0.5% along its normal", "values": {"valence_offset_eV": -0.06, "conduction_offset_eV": 0.71, "work_of_separation_J_per_m2": 0.73, "shortest_distance_across_A": 2.22, "interface_dipole_eV": -0.51, "alignment": "between types I and II, as the two valence edges are nearly level"}, "standard_errors": {}, "definitions": {"valence_offset_eV": "The film's valence edge less the substrate's.", "conduction_offset_eV": "The film's conduction edge less the substrate's.", "work_of_separation_J_per_m2": "The energy to part the interface into two relaxed slabs, with the film still strained.", "shortest_distance_across_A": "The shortest distance between an atom of the substrate and one of the film.", "interface_dipole_eV": "How far joining raises the film's levels against the substrate's, from where a common vacuum level puts them."}, "search": ["the learned potential PET-MAD, with D3's dispersion, relaxed 32 placings, and has a work of separation of 0.80 J/m² for this one", "La₂O₂S ends, before relaxing and in one cell of its face, in O, LaS at 0.8 Å, La at 1.1 Å, O at 1.8 Å", "CaCN₂ ends, before relaxing and in one cell of its face, in CaCN₂, CaCN₂ at 1.8 Å"], "other_endings": [], "bonding": "shortest distance across 2.22 Å (Ca–O, the film's atom first); contacts within 1.17 times their covalent radii and 0.7 Å of both atoms' shortest: Ca–O 1.1 per nm² at 2.22 Å, N–La 6.4 per nm² at 2.82–3.13 Å, Ca–S 2.1 per nm² at 2.91–2.95 Å, C–La 1.1 per nm² at 3.27 Å, Ca–La 1.1 per nm² at 3.38 Å", "structure": {"cell_A": [[6.064, 7.765, 0.0], [-6.064, 7.765, 0.0], [0.0, 0.0, 50.4]], "symbols": "O La S La O O La S La O O La S La O O La S La O O La S La O O La S La O O La S La O O La S La O O La S La O O La S La O O La S La O O La S La O O La S La O O La S La O O La S La O O La S La O O La S La O O La S La O Ca C N N Ca C N N Ca C N N Ca C N N Ca C N N Ca C N N Ca C N N Ca C N N Ca C N N Ca C N N Ca C N N Ca C N N Ca C N N Ca C N N Ca C N N Ca C N N Ca C N N Ca C N N Ca C N N Ca C N N Ca C N N Ca C N N Ca C N N Ca C N N Ca C N N Ca C N N Ca C N N Ca C N N Ca C N N Ca C N N", "substrate_atoms": 90, "positions_from_the_learned_potential_A": [[2.02, 11.27, 7.36], [-0.01, 10.19, 7.9], [2.02, 7.83, 7.95], [-4.04, 5.59, 8.31], [-0.0, 12.32, 9.06], [-0.0, 9.67, 10.24], [2.02, 8.57, 10.97], [-4.04, 6.31, 11.17], [-0.0, 11.81, 11.36], [2.02, 10.73, 12.07], [2.02, 8.09, 13.35], [-4.04, 6.99, 14.11], [0.0, 12.5, 14.28], [2.02, 10.24, 14.44], [0.0, 9.15, 15.2], [-4.04, 6.51, 16.48], [0.0, 13.18, 17.23], [2.02, 10.92, 17.4], [-0.0, 8.66, 17.57], [0.0, 15.34, 18.32], [0.04, 12.74, 19.59], [2.02, 11.69, 20.38], [0.02, 9.38, 20.49], [0.01, 14.87, 20.73], [-4.04, 6.06, 21.54], [2.05, 11.21, 22.71], [0.07, 10.13, 23.42], [-1.91, 7.88, 23.91], [-4.07, 5.52, 24.05], [-0.06, 12.32, 24.35], [-2.02, 11.27, 7.36], [-4.05, 10.19, 7.9], [-2.02, 7.83, 7.95], [4.04, 5.59, 8.31], [2.02, 4.56, 9.06], [-4.04, 9.67, 10.24], [-2.02, 8.57, 10.97], [4.04, 6.31, 11.17], [2.02, 4.05, 11.36], [-2.02, 10.73, 12.07], [-2.02, 8.09, 13.35], [4.04, 6.99, 14.11], [2.02, 4.73, 14.28], [-2.02, 10.24, 14.44], [-4.04, 9.15, 15.2], [4.04, 6.51, 16.48], [2.02, 5.42, 17.23], [-2.02, 10.92, 17.4], [-4.04, 8.66, 17.57], [2.02, 7.57, 18.32], [2.02, 4.94, 19.57], [-2.01, 11.61, 20.32], [-4.05, 9.36, 20.51], [2.02, 7.11, 20.67], [4.06, 6.0, 21.34], [-1.96, 11.06, 22.6], [-4.07, 10.04, 23.43], [5.91, 7.85, 23.76], [3.97, 5.49, 23.68], [2.02, 4.41, 24.0], [-0.0, 3.5, 7.36], [4.04, 10.19, 7.9], [-0.0, 0.06, 7.95], [-0.0, 5.59, 8.31], [-2.02, 4.56, 9.06], [4.04, 9.67, 10.24], [-0.0, 0.81, 10.97], [-0.0, 6.31, 11.17], [-2.02, 4.05, 11.36], [0.0, 2.96, 12.07], [-0.0, 0.32, 13.35], [0.0, 6.99, 14.11], [-2.02, 4.73, 14.28], [-0.0, 2.48, 14.44], [4.04, 9.15, 15.2], [-0.0, 6.51, 16.48], [-2.02, 5.42, 17.23], [0.0, 3.16, 17.4], [4.04, 8.66, 17.57], [-2.02, 7.57, 18.32], [-2.05, 4.99, 19.6], [-0.0, 3.87, 20.31], [4.03, 9.39, 20.48], [-2.03, 7.12, 20.73], [-0.02, 6.02, 21.38], [-0.05, 3.33, 22.57], [4.03, 10.1, 23.32], [2.05, 7.87, 23.48], [0.09, 5.55, 23.73], [-1.88, 4.45, 24.42], [-4.36, 5.63, 42.84], [-1.31, 6.86, 43.04], [-2.07, 5.9, 43.02], [-0.55, 2.65, 43.0], [-1.34, 4.28, 41.3], [-4.38, 8.19, 41.14], [-4.97, 7.13, 41.13], [-3.78, 9.26, 41.16], [1.69, 13.35, 39.29], [-1.35, 6.87, 39.35], [-1.91, 5.78, 39.34], [-0.78, 2.78, 39.35], [-1.35, 4.28, 37.46], [-4.38, 8.16, 37.46], [-4.9, 7.06, 37.46], [-3.86, 9.27, 37.47], [1.68, 13.34, 35.62], [-1.35, 6.87, 35.62], [-1.87, 5.77, 35.62], [-0.83, 2.8, 35.62], [-1.35, 4.28, 33.78], [-4.38, 8.16, 33.78], [-4.9, 7.06, 33.77], [-3.86, 9.27, 33.78], [1.68, 13.34, 31.93], [-1.35, 6.87, 31.93], [-1.87, 5.77, 31.93], [-0.83, 2.8, 31.94], [-1.34, 4.26, 30.16], [-4.4, 8.22, 30.0], [-4.96, 7.13, 30.08], [-3.83, 9.31, 29.92], [1.71, 13.28, 28.34], [-1.38, 6.86, 28.34], [-1.98, 5.81, 28.42], [-0.75, 2.79, 28.23], [-1.57, 9.26, 26.51], [-4.28, 8.27, 26.33], [-4.54, 7.09, 26.51], [-3.99, 9.46, 26.15], [1.71, 8.22, 42.84], [-1.31, 1.68, 43.04], [3.99, 8.49, 43.02], [-0.55, 13.0, 43.0], [4.73, 6.87, 41.3], [1.68, 10.78, 41.14], [1.09, 9.72, 41.13], [2.29, 11.85, 41.16], [1.69, 8.17, 39.29], [4.72, 9.46, 39.35], [4.15, 8.37, 39.34], [-0.78, 13.14, 39.35], [4.71, 6.87, 37.46], [1.68, 10.75, 37.46], [1.16, 9.65, 37.46], [2.2, 11.86, 37.47], [1.68, 8.17, 35.62], [4.72, 9.46, 35.62], [4.2, 8.35, 35.62], [-0.83, 13.15, 35.62], [4.71, 6.87, 33.78], [1.68, 10.75, 33.78], [1.16, 9.65, 33.77], [2.2, 11.86, 33.78], [1.68, 8.17, 31.93], [4.72, 9.46, 31.93], [4.2, 8.35, 31.93], [-0.83, 13.15, 31.94], [4.71, 6.87, 30.09], [1.7, 10.68, 30.03], [1.14, 9.6, 29.91], [2.26, 11.76, 30.16], [1.68, 8.09, 28.03], [-1.33, 1.71, 28.2], [4.17, 8.39, 28.14], [-0.69, 13.09, 28.26], [-1.51, 4.37, 26.64], [1.44, 10.71, 26.34], [0.71, 9.75, 26.12], [2.2, 11.65, 26.55], [1.71, 3.04, 42.84], [-1.31, 12.04, 43.04], [-2.07, 11.08, 43.02], [-0.55, 7.83, 43.0], [-1.34, 9.46, 41.3], [1.68, 5.61, 41.14], [1.09, 4.54, 41.13], [2.29, 6.67, 41.16], [1.69, 3.0, 39.29], [-1.35, 12.05, 39.35], [-1.91, 10.96, 39.34], [-0.78, 7.96, 39.35], [-1.35, 9.46, 37.46], [1.68, 5.58, 37.46], [1.16, 4.47, 37.46], [2.2, 6.68, 37.47], [1.68, 2.99, 35.62], [-1.35, 12.05, 35.62], [-1.87, 10.94, 35.62], [-0.83, 7.98, 35.62], [-1.35, 9.46, 33.78], [1.68, 5.58, 33.78], [1.16, 4.47, 33.77], [2.2, 6.68, 33.78], [1.68, 2.99, 31.93], [-1.35, 12.05, 31.93], [-1.87, 10.94, 31.93], [-0.83, 7.98, 31.94], [-1.34, 9.49, 30.08], [1.68, 5.61, 30.03], [1.11, 4.52, 30.09], [2.25, 6.69, 29.96], [1.66, 3.19, 28.11], [-1.31, 12.04, 28.17], [-1.94, 10.99, 28.12], [-0.78, 7.93, 28.24], [5.15, 6.95, 26.54], [1.87, 5.65, 26.39], [0.75, 5.16, 26.54], [2.98, 6.16, 26.26]], "relaxed_positions_A": [[2.02, 11.27, 7.36], [-0.01, 10.19, 7.9], [2.02, 7.83, 7.95], [-4.04, 5.59, 8.31], [-0.0, 12.32, 9.06], [-0.0, 9.67, 10.24], [2.02, 8.57, 10.97], [-4.04, 6.31, 11.17], [-0.0, 11.81, 11.36], [2.02, 10.73, 12.07], [2.02, 8.09, 13.35], [-4.04, 6.99, 14.11], [0.0, 12.5, 14.28], [2.02, 10.24, 14.44], [0.0, 9.15, 15.2], [-4.04, 6.51, 16.48], [0.0, 13.18, 17.23], [2.02, 10.92, 17.4], [0.0, 8.66, 17.57], [0.0, 15.34, 18.32], [0.04, 12.72, 19.61], [2.02, 11.66, 20.38], [0.02, 9.36, 20.53], [0.01, 14.85, 20.73], [-4.04, 6.05, 21.57], [2.04, 11.17, 22.74], [0.07, 10.09, 23.46], [-1.92, 7.84, 23.97], [-4.08, 5.49, 24.03], [-0.07, 12.29, 24.42], [-2.02, 11.27, 7.36], [-4.05, 10.19, 7.9], [-2.02, 7.83, 7.95], [4.04, 5.59, 8.31], [2.02, 4.56, 9.06], [-4.04, 9.67, 10.24], [-2.02, 8.57, 10.97], [4.04, 6.31, 11.17], [2.02, 4.05, 11.36], [-2.02, 10.73, 12.07], [-2.02, 8.09, 13.35], [4.04, 6.99, 14.11], [2.02, 4.73, 14.28], [-2.02, 10.24, 14.44], [-4.04, 9.15, 15.2], [4.04, 6.51, 16.48], [2.02, 5.42, 17.23], [-2.02, 10.92, 17.4], [-4.04, 8.66, 17.57], [2.02, 7.57, 18.32], [2.01, 4.92, 19.58], [-2.02, 11.58, 20.33], [-4.05, 9.33, 20.53], [2.02, 7.09, 20.68], [4.05, 5.98, 21.37], [-1.97, 11.02, 22.64], [-4.07, 10.0, 23.45], [5.91, 7.82, 23.82], [3.96, 5.44, 23.69], [2.01, 4.36, 24.08], [-0.0, 3.5, 7.36], [4.04, 10.19, 7.9], [-0.0, 0.06, 7.95], [-0.0, 5.59, 8.31], [-2.02, 4.56, 9.06], [4.04, 9.67, 10.24], [-0.0, 0.81, 10.97], [-0.0, 6.31, 11.17], [-2.02, 4.05, 11.36], [0.0, 2.96, 12.07], [0.0, 0.32, 13.35], [0.0, 6.99, 14.11], [-2.02, 4.73, 14.28], [0.0, 2.48, 14.44], [4.04, 9.15, 15.2], [0.0, 6.51, 16.48], [-2.02, 5.42, 17.23], [0.0, 3.16, 17.4], [4.04, 8.66, 17.57], [-2.02, 7.57, 18.32], [-2.06, 4.97, 19.61], [-0.0, 3.84, 20.32], [4.03, 9.37, 20.5], [-2.04, 7.1, 20.73], [-0.03, 6.01, 21.41], [-0.06, 3.29, 22.61], [4.03, 10.05, 23.34], [2.04, 7.82, 23.54], [0.07, 5.5, 23.74], [-1.9, 4.4, 24.48], [-4.34, 5.62, 42.81], [-1.29, 6.85, 43.01], [-2.06, 5.89, 42.99], [-0.54, 2.63, 42.97], [-1.32, 4.27, 41.27], [-4.36, 8.18, 41.11], [-4.96, 7.11, 41.1], [-3.76, 9.24, 41.14], [1.7, 13.34, 39.26], [-1.33, 6.86, 39.32], [-1.9, 5.77, 39.31], [-0.77, 2.77, 39.32], [-1.33, 4.27, 37.43], [-4.36, 8.15, 37.43], [-4.88, 7.05, 37.43], [-3.85, 9.26, 37.44], [1.7, 13.33, 35.59], [-1.33, 6.86, 35.59], [-1.85, 5.75, 35.59], [-0.82, 2.79, 35.59], [-1.33, 4.27, 33.75], [-4.36, 8.15, 33.75], [-4.88, 7.05, 33.74], [-3.85, 9.26, 33.75], [1.7, 13.33, 31.9], [-1.33, 6.86, 31.9], [-1.85, 5.75, 31.9], [-0.82, 2.79, 31.91], [-1.32, 4.24, 30.14], [-4.38, 8.2, 30.01], [-4.95, 7.12, 30.1], [-3.81, 9.29, 29.94], [1.7, 13.23, 28.35], [-1.38, 6.83, 28.37], [-2.0, 5.79, 28.45], [-0.72, 2.76, 28.26], [-1.58, 9.2, 26.52], [-4.29, 8.24, 26.4], [-4.55, 7.05, 26.57], [-4.01, 9.43, 26.21], [1.72, 8.2, 42.81], [-1.29, 1.67, 43.01], [4.01, 8.47, 42.99], [-0.54, 12.99, 42.97], [4.74, 6.86, 41.27], [1.7, 10.77, 41.11], [1.11, 9.7, 41.1], [2.3, 11.83, 41.14], [1.7, 8.16, 39.26], [4.73, 9.44, 39.32], [4.17, 8.36, 39.31], [-0.77, 13.12, 39.32], [4.73, 6.86, 37.43], [1.7, 10.74, 37.43], [1.18, 9.63, 37.43], [2.22, 11.84, 37.44], [1.7, 8.15, 35.59], [4.73, 9.44, 35.59], [4.21, 8.34, 35.59], [-0.82, 13.14, 35.59], [4.73, 6.86, 33.75], [1.7, 10.74, 33.75], [1.18, 9.63, 33.74], [2.22, 11.84, 33.75], [1.7, 8.15, 31.9], [4.73, 9.44, 31.9], [4.21, 8.34, 31.9], [-0.82, 13.14, 31.91], [4.72, 6.86, 30.06], [1.72, 10.65, 30.05], [1.15, 9.57, 29.92], [2.28, 11.73, 30.19], [1.7, 8.05, 27.98], [-1.3, 1.68, 28.2], [4.19, 8.36, 28.13], [-0.68, 13.06, 28.29], [-1.52, 4.33, 26.66], [1.43, 10.65, 26.43], [0.68, 9.7, 26.19], [2.21, 11.57, 26.66], [1.72, 3.03, 42.81], [-1.29, 12.02, 43.01], [-2.06, 11.06, 42.99], [-0.54, 7.81, 42.97], [-1.32, 9.44, 41.27], [1.7, 5.59, 41.11], [1.11, 4.52, 41.1], [2.3, 6.65, 41.14], [1.7, 2.98, 39.26], [-1.33, 12.03, 39.32], [-1.9, 10.94, 39.31], [-0.77, 7.95, 39.32], [-1.33, 9.45, 37.43], [1.7, 5.56, 37.43], [1.18, 4.46, 37.43], [2.22, 6.67, 37.44], [1.7, 2.98, 35.59], [-1.33, 12.03, 35.59], [-1.85, 10.93, 35.59], [-0.82, 7.96, 35.59], [-1.33, 9.45, 33.75], [1.7, 5.56, 33.75], [1.18, 4.46, 33.74], [2.22, 6.67, 33.75], [1.7, 2.98, 31.9], [-1.33, 12.03, 31.9], [-1.85, 10.93, 31.9], [-0.82, 7.96, 31.91], [-1.33, 9.47, 30.05], [1.69, 5.6, 30.05], [1.12, 4.51, 30.11], [2.27, 6.68, 29.98], [1.67, 3.19, 28.1], [-1.3, 12.0, 28.2], [-1.93, 10.95, 28.13], [-0.76, 7.89, 28.28], [5.16, 6.88, 26.51], [1.85, 5.63, 26.48], [0.72, 5.14, 26.62], [2.96, 6.14, 26.38]], "largest_force_eV_per_A": 0.055}, "run_times": ["structure search with the learned potential PET-MAD and D3 (210 atoms): 744 s on 16 vCPUs (AMD EPYC).", "r²SCAN+rVV10 potentials and edges of a bulk crystal in our DFT code, 2 runs (4 to 5 atoms): 5 s each on 16 vCPUs (AMD EPYC).", "HSE06 band edges of a bulk crystal in our DFT code, 2 runs (4 to 5 atoms): 8 s each on 16 vCPUs (AMD EPYC, Intel Xeon).", "r²SCAN+rVV10 relaxation of a slab in our DFT code, 3 runs (90 to 210 atoms): 62 to 751 s each on 16 vCPUs (AMD EPYC).", "r²SCAN+rVV10 single point of a slab in our DFT code, 3 runs (90 to 210 atoms): 36 to 122 s each on 16 vCPUs (AMD EPYC, Intel Xeon)."]}